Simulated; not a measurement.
{"property": "how strain changes a point defect's energies", "host": "monoclinic ZrO2", "formula": "ZrO2", "defect": "Cr on a site of Zr", "symbol": "Cr_Zr", "method": "Plane-wave PAW DFT, in a supercell of 144 sites with one k-point away from Γ, Gaussian smearing of 0.01 eV and no symmetry, at 0 K and without vibrations, dispersion or spin–orbit coupling. Each charge starts from its own lowest site, structure and spin, which a search of many sites, rebonded shapes and random moves had found in r²SCAN and HSE06, without strain. HSE06 relaxed the atoms to 0.005 eV/Å without strain, and to 0.01 at each strain of the series. DD-r²SCAN and r²SCAN each moved the atoms again, without strain. Each method has its own lattice and elastic constants, and its cutoff's middle is 510 eV in HSE06, 570 eV in DD-r²SCAN and 570 eV in r²SCAN. DD-r²SCAN is a dielectric-dependent global hybrid on r²SCAN, whose 20.6% of exact exchange is the inverse of r²SCAN's optical permittivity. Each relaxed cell was searched for lower electronic states, with an open shell's net spin held. A strained one starts from the unstrained structure and magnetic order, so another form may come lower under strain. Dipoles come from the stress less the perfect supercell's, averaged over the defect's own symmetry. Charged formation energies have Kumagai and Oba's correction, with r²SCAN's static permittivity and its slope in the strain. Their dipoles take the band edge's own slope, in place of the program's estimated offset.", "known_error": "Against measurements, and as a share of their mean size, HSE06 missed the volumes of 12 dopants in Si, Ge, GaAs and diamond by 20% on average, the pressure shifts of 16 levels in Si, Ge, GaAs and InP by 19%, and the traceless dipoles of 6 defects in Si and diamond by 26%, with every clear sign right. Most of those levels' shifts are largely the band's own. No other host was checked, and so no oxide or nitride.", "definitions": "Strain and stress are positive in tension. The conventional cell's a lies along x and its b in the plane of x and y, and tensors are listed as xx, yy, zz, yz, xz and xy. The elastic dipole is minus the formation energy's slope in the strain, with the atoms' chemical potentials fixed. The relaxation volume is that energy's slope in the pressure, where 1 Å³ is 6.24 meV/GPa. It's the crystal's change of volume at a fixed number of sites. An atom's listed neighbours are only its nearest, and may leave out bonds that are over about a tenth longer. A charged defect's values depend on where its electrons go, and have the Fermi level tied to the valence band's top unless they name the conduction band. Where a strain splits either edge, dipoles and slopes take its mean, while the series takes the highest valence state and the lowest conduction one. Under biaxial strain the crystal is a film on the named plane with a free face, and under uniaxial stress a bar along the named direction with free sides, both by linear elasticity. The values hold only for the printed form and its copies under the host's symmetry. Any form on an unlike site or along an unlike bond wasn't strained, though it can lie close in energy and have slopes of the other sign.", "notes": ["By the search it can also take the charge +1 and +2, at which it wasn't strained.", "All the methods share a supercell and k-point that needn't have the host's symmetry. Where an unpaired electron has nearly equal orbitals to choose from, that can pick one or turn the dipole."], "host_crystal": {"space_group": "P2_1/c", "a_b_c_Å": {"HSE06": [5.15, 5.197, 5.323], "DD-r²SCAN": [5.135, 5.199, 5.305], "r²SCAN": [5.153, 5.225, 5.33]}, "β_in_HSE06_degrees": 99.6, "volume_per_atom_Å3": {"HSE06": 11.71, "DD-r²SCAN": 11.65, "r²SCAN": 11.8}, "bulk_modulus_GPa": {"HSE06": 203, "DD-r²SCAN": 185, "r²SCAN": 176}, "elastic_constants_in_HSE06_GPa": {"C11": 344, "C12": 177, "C13": 107, "C15": 45, "C22": 393, "C23": 170, "C25": -6, "C33": 293, "C35": 1, "C44": 87, "C46": -10, "C55": 92, "C66": 130}, "band_gap_eV": {"HSE06": 5.3, "DD-r²SCAN": 6.02, "r²SCAN": 4.15}, "gap_under_pressure_meV_per_GPa": {"HSE06": -3.6, "DD-r²SCAN": 1.9, "r²SCAN": 0.8}, "dipole_to_add_per_unit_charge_for_the_conduction_band_in_HSE06_eV": [0.1, 3.7, -3.5, 0.0, -2.1, 0.0]}, "states": [{"charge": 0, "net_spin_μB": 2, "structure_in_HSE06": {"point_group_within_0.04_Å": "1", "in_words": "One Cr has 4 O at 1.79 to 2.03 Å and 1 O at 2.21 Å, and lies 0.30 Å from a site of Zr, which in the perfect crystal has 7 neighbours at a mean 2.15 Å. The largest moments, in μB, are 1.97 on Cr.", "nearest_atoms_Å": ["Cr 0.00 0.00 0.00", "O -0.85 1.31 0.87", "O -1.40 -1.12 -0.14", "O -0.62 0.69 -1.64", "O 1.62 1.02 -0.68", "O 1.24 -1.53 -1.00"]}, "Bader_charges_and_volumes_in_HSE06": "Cr +2.14 e and 7.4 Å³; the perfect host's O -1.36 e and 12.7 Å³; the perfect host's Zr +2.73 e and 9.8 Å³", "elastic_dipole_eV": {"HSE06": [-6.9, -12.0, -1.7, 0.9, 2.9, 3.8], "DD-r²SCAN": [-6.8, -13.1, -0.9, 0.7, 2.6, 4.3], "r²SCAN": [-6.1, -12.1, -0.8, 0.7, 2.5, 4.1]}, "relaxation_volume_Å3": {"HSE06": -4.4, "DD-r²SCAN": -3.7, "r²SCAN": -3.6}, "slopes_of_the_formation_energy": {"meV_per_%_of_biaxial_strain": {"(0 0 1)": {"HSE06": 185, "DD-r²SCAN": 199, "r²SCAN": 183}}, "meV_per_%_of_strain_under_uniaxial_stress": {"[1 0 0]": {"HSE06": 33, "DD-r²SCAN": 24, "r²SCAN": 23}}}}, {"charge": -1, "net_spin_μB": 3, "structure_in_HSE06": {"point_group_within_0.04_Å": "1", "in_words": "One Cr has 6 O at 1.92 to 2.21 Å, and lies 0.27 Å from a site of Zr, which in the perfect crystal has 7 neighbours at a mean 2.15 Å. The largest moments, in μB, are 2.79 on Cr.", "nearest_atoms_Å": ["Cr 0.00 0.00 0.00", "O -1.62 1.03 -0.09", "O -0.67 -0.75 -1.66", "O -1.02 -1.50 0.94", "O 1.14 1.44 -0.98", "O 1.63 -1.17 -0.71", "O 0.76 1.30 1.62"]}, "Bader_charges_and_volumes_in_HSE06": "Cr +1.93 e and 8.2 Å³", "elastic_dipole_eV": {"HSE06": [-1.4, -8.9, -4.5, -0.4, 1.6, -3.5], "DD-r²SCAN": [-0.6, -9.8, -2.4, -0.5, 1.3, -3.6], "r²SCAN": [-0.7, -9.5, -2.4, -0.4, 1.3, -3.5]}, "relaxation_volume_Å3": {"HSE06": -3.3, "DD-r²SCAN": -1.8, "r²SCAN": -2.0}, "relaxation_volume_with_the_Fermi_level_at_the_conduction_band_Å3": {"HSE06": -2.7, "DD-r²SCAN": -2.1, "r²SCAN": -2.1}, "slopes_of_the_formation_energy": {"meV_per_%_of_biaxial_strain": {"(0 0 1)": {"HSE06": 68, "DD-r²SCAN": 84, "r²SCAN": 81}}, "meV_per_%_of_strain_under_uniaxial_stress": {"[1 0 0]": {"HSE06": -19, "DD-r²SCAN": -31, "r²SCAN": -28}}}}, {"charge": -2, "net_spin_μB": 4, "structure_in_HSE06": {"point_group_within_0.04_Å": "1", "in_words": "One Cr has 4 O at 1.98 to 2.12 Å, and lies 0.49 Å from a site of Zr, which in the perfect crystal has 7 neighbours at a mean 2.15 Å. The largest moments, in μB, are 3.60 on Cr.", "nearest_atoms_Å": ["Cr 0.00 0.00 0.00", "O -1.02 -1.67 0.28", "O -1.56 1.03 -0.71", "O 0.91 1.51 1.02", "O 1.34 -1.10 1.22"]}, "Bader_charges_and_volumes_in_HSE06": "Cr +1.51 e and 10.7 Å³", "elastic_dipole_eV": {"HSE06": [8.7, 5.9, -1.7, 0.7, -1.7, 2.3], "DD-r²SCAN": [9.2, 5.0, 0.0, 0.7, -1.7, 2.3], "r²SCAN": [8.1, 4.1, -0.3, 0.8, -1.9, 2.1]}, "relaxation_volume_Å3": {"HSE06": 3.0, "DD-r²SCAN": 3.9, "r²SCAN": 3.6}, "relaxation_volume_with_the_Fermi_level_at_the_conduction_band_Å3": {"HSE06": 4.1, "DD-r²SCAN": 3.3, "r²SCAN": 3.3}, "slopes_of_the_formation_energy": {"meV_per_%_of_biaxial_strain": {"(0 0 1)": {"HSE06": -170, "DD-r²SCAN": -148, "r²SCAN": -131}}, "meV_per_%_of_strain_under_uniaxial_stress": {"[1 0 0]": {"HSE06": -74, "DD-r²SCAN": -79, "r²SCAN": -74}}}}], "levels": [{"transition": "(0/-1)", "above_the_valence_band_eV": {"HSE06": 1.54, "DD-r²SCAN": 1.69, "r²SCAN": 1.21}, "growth_of_its_distance_from_the_valence_band_meV_per_GPa": {"HSE06": 7, "DD-r²SCAN": 12, "r²SCAN": 10}, "growth_of_its_distance_from_the_conduction_band_meV_per_GPa": {"HSE06": -11, "DD-r²SCAN": -10, "r²SCAN": -10}}, {"transition": "(-1/-2)", "above_the_valence_band_eV": {"HSE06": 4.45, "DD-r²SCAN": 4.95, "r²SCAN": 3.97}, "growth_of_its_distance_from_the_valence_band_meV_per_GPa": {"HSE06": 39, "DD-r²SCAN": 35, "r²SCAN": 35}, "growth_of_its_distance_from_the_conduction_band_meV_per_GPa": {"HSE06": -43, "DD-r²SCAN": -33, "r²SCAN": -34}}], "agreement_of_the_methods": "Each of the defect's volumes and slopes has 3 methods. Of the 15 that aren't close to zero, they agree on every sign, and their range is a median 22% of the largest size. They agree on the order of the charges' volumes.", "series_in_HSE06": {"hydrostatic_pressure": {"volume_change_%": [-1.5, 0.0, 1.5], "pressure_GPa": [2.91, 0.0, -3.05], "band_gap_eV": [5.294, 5.296, 5.311], "charge_0": {"change_in_formation_energy_meV": [-80, 0, 83], "mean_distance_from_Cr_to_its_3_nearest_O_Å": [1.824, 1.823, 1.82]}, "charge_-1": {"change_in_formation_energy_meV": [-48, 0, 69], "mean_distance_from_Cr_to_its_5_nearest_O_Å": [2.014, 2.022, 2.031]}, "charge_-2": {"change_in_formation_energy_meV": [68, 0, -54], "mean_distance_from_Cr_to_its_4_nearest_O_Å": [2.028, 2.033, 2.038]}, "(0/-1)_above_the_valence_band_eV": [1.574, 1.543, 1.529], "(-1/-2)_above_the_valence_band_eV": [4.57, 4.454, 4.331]}, "biaxial_strain_on_(0 0 1)": {"strain_%": [-2.0, -1.0, 0.0, 1.0, 2.0], "stress_GPa": [-8.19, -4.09, 0.0, 3.97, 7.74], "volume_change_per_unit_strain": 1.05, "band_gap_eV": [5.553, 5.396, 5.296, 5.226, 5.17], "rise_of_the_valence_top_beyond_its_mean_slope_meV": [-42, -12, 0, -10, -36], "charge_0": {"change_in_formation_energy_meV": [-419, -199, 0, 170, 301], "mean_distance_from_Cr_to_its_3_nearest_O_Å": [1.83, 1.826, 1.823, 1.817, 1.805]}, "charge_-1": {"change_in_formation_energy_meV": [-112, -62, 0, 70, 139], "mean_distance_from_Cr_to_its_5_nearest_O_Å": [2.0, 2.011, 2.022, 2.034, 2.045]}, "charge_-2": {"change_in_formation_energy_meV": [404, 189, 0, -156, -290], "mean_distance_from_Cr_to_its_4_nearest_O_Å": [2.027, 2.028, 2.033, 2.04, 2.05]}, "(0/-1)_above_the_valence_band_eV": [1.849, 1.679, 1.543, 1.443, 1.381], "(-1/-2)_above_the_valence_band_eV": [4.971, 4.706, 4.454, 4.228, 4.025]}, "uniaxial_stress_along_[1 0 0]": {"strain_%": [-1.0, 0.0, 1.0], "stress_GPa": [-2.3, 0.0, 2.43], "volume_change_per_unit_strain": 0.47, "band_gap_eV": [5.296, 5.296, 5.285], "charge_0": {"change_in_formation_energy_meV": [-31, 0, 35], "mean_distance_from_Cr_to_its_3_nearest_O_Å": [1.822, 1.823, 1.823]}, "charge_-1": {"change_in_formation_energy_meV": [21, 0, -16], "mean_distance_from_Cr_to_its_5_nearest_O_Å": [2.018, 2.022, 2.027]}, "charge_-2": {"change_in_formation_energy_meV": [73, 0, -78], "mean_distance_from_Cr_to_its_4_nearest_O_Å": [2.03, 2.033, 2.037]}, "(0/-1)_above_the_valence_band_eV": [1.595, 1.543, 1.492], "(-1/-2)_above_the_valence_band_eV": [4.506, 4.454, 4.392]}}, "run_times": ["HSE06 relaxation and search for lower states of the perfect supercell, in the DFT code (144 atoms): 37 s on one H200.", "HSE06 relaxation and search for lower states, in the DFT code, 3 runs (144 atoms): 37 to 49 s each on one H100.", "HSE06 relaxations and searches for lower states under strain of the perfect supercell, in the DFT code, 2 runs (144 atoms): 54 to 107 s each on one H100.", "HSE06 relaxations and searches for lower states under strain of the perfect supercell, in the DFT code (144 atoms): 51 s on one H200.", "HSE06 relaxations and searches for lower states under strain, in the DFT code, 3 runs (144 atoms): 190 to 272 s each on one H100.", "DD-r²SCAN relaxation and search for lower states of the perfect supercell, in the DFT code (144 atoms): 49 s on one H200.", "DD-r²SCAN relaxation and search for lower states, in the DFT code, 3 runs (144 atoms): 47 to 62 s each on one H100.", "r²SCAN relaxation and search for lower states of the perfect supercell, in the DFT code (144 atoms): 147 s on 8 vCPUs (AMD EPYC).", "r²SCAN relaxation and search for lower states, in the DFT code, 3 runs (144 atoms): 529 to 1,149 s each on 8 vCPUs (Intel Xeon)."]}